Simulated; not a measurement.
{"series": "Local modes of N_O–v_La(+1) across hosts", "what_changes": "the host", "about": "These values are gathered from the members' own records, and the series may have further members that aren't given here. A pair of members is compared in the methods that have both. The methods disagree on it if two put it in opposite orders, each by more than any stated margin, and it's otherwise too close to tell if one is within that margin. Signs are counted likewise. A percentage is null where the mean size is within the margin. Agreement between methods doesn't show that they're right.", "quantities": [{"quantity": "the harmonic wavenumber of the highest local vibrational mode of the defect's light atoms and their neighbours, in cm⁻¹", "methods_and_checks": ["Plane-wave PAW DFT in VASP, by finite displacements, in cells of 64 to 224 sites. Each method relaxes the defect itself, on one fixed lattice. A mode counts as local only outside the host's phonon bands, so a defect with none may still vibrate faster than one whose mode lies in a gap between them. Another method's value is for the mode that is highest in r²SCAN, though it may not be that method's own highest. It's r²SCAN's value times their ratio, which may be from a smaller cell or fewer k-points. A small v is a vacancy. For modes of heavier atoms, r²SCAN passed a check against 45 measured lines in semiconductors, with none in an oxide. It found no mode for one. Its harmonic values of the rest were 2.0% off on average and 9% at worst, and its changes between defects in one host were 8% off, with the right sign in 269 of the 270 that were over 3%. HSE06 was about 2% off, and PBEsol and RPBE 3 to 4% too low."], "members": [{"member": "hexagonal La₂O₃", "note": "In r²SCAN it lies 92% above the host's phonon bands. The light atom with the largest share is N (56%), which is nearest to O at 1.36 Å and O at 1.38 Å.", "r²SCAN": 1058.0, "HSE06": 1121.0, "PBEsol": 1043.0, "RPBE": 1017.0}, {"member": "rhombohedral LaAlO₃", "note": "In r²SCAN it lies 36% above the host's phonon bands. The light atom with the largest share is N (60%), which is nearest to O at 1.37 Å and O at 1.40 Å.", "r²SCAN": 1045.0, "HSE06": 1124.0, "PBEsol": 1041.0, "RPBE": 1012.0}], "agreement": {"margin": 10.0, "all methods": {"on_each_member's_sign": {"agree": 2, "disagree": 0}, "on_each_pair's_order": {"agree": 0, "disagree": 0, "too_close_to_tell": 1}}, "HSE06 against r²SCAN": {"on_each_member's_sign": {"agree": 2, "disagree": 0}, "on_each_pair's_order": {"agree": 0, "disagree": 0, "too_close_to_tell": 1}, "mean_difference": 71.0, "mean_absolute_difference_as_percent_of_the_mean_size": 6.8, "mean_absolute_difference_in_changes_between_members_as_percent_of_their_mean_size": 123.1}, "PBEsol against r²SCAN": {"on_each_member's_sign": {"agree": 2, "disagree": 0}, "on_each_pair's_order": {"agree": 0, "disagree": 0, "too_close_to_tell": 1}, "mean_difference": -9.5, "mean_absolute_difference_as_percent_of_the_mean_size": 0.9, "mean_absolute_difference_in_changes_between_members_as_percent_of_their_mean_size": 84.6}, "RPBE against r²SCAN": {"on_each_member's_sign": {"agree": 2, "disagree": 0}, "on_each_pair's_order": {"agree": 0, "disagree": 0, "too_close_to_tell": 1}, "mean_difference": -37.0, "mean_absolute_difference_as_percent_of_the_mean_size": 3.5, "mean_absolute_difference_in_changes_between_members_as_percent_of_their_mean_size": 61.5}}}]}